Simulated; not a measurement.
{"series": "Adsorption of substituted benzenes on fluorinated α-Al₂O₃(0001), with 15.3 bridging F per nm²", "what_changes": "the substituent", "about": "These values are gathered from the members' own records, and the series may have further members that aren't given here. A pair of members is compared in the methods that have both. The methods disagree on it if two put it in opposite orders, each by more than any stated margin, and it's otherwise too close to tell if one is within that margin. Signs are counted likewise. A percentage is null where the mean size is within the margin. Agreement between methods doesn't show that they're right.", "quantities": [{"quantity": "adsorption energy, in eV", "methods_and_checks": ["Plane-wave PAW DFT, with one adsorbate in a periodic slab's cell. A learned potential proposed the poses, r²SCAN+rVV10 relaxed the best, and the other functionals took its lowest structure, which they relaxed again on metals and left as it was elsewhere, so another form may be lower in them. Each value is for the lowest structure found in which the adsorbate stays whole, counted from the clean slab and the free adsorbate, and is negative for binding. A member that reacted in every start, or in effect in its lowest structure, is missing. Reactions weren't searched for and no barrier was calculated, so a member with no remark on a lower product may be only metastable too. Members can also differ in their cell, as each one's coverage shows, and unlike surfaces in their slab's thickness and in how fully they're ended."], "members": [{"member": "C6H6", "note": "0.7 per nm²; no bond to the surface; its class is unchecked against measurements", "r²SCAN+rVV10": -0.38, "rev-vdW-DF2": -0.31, "RPBE-D3": -0.35, "HSE06-D3": -0.45, "ωB97M-V": -0.41}, {"member": "aniline", "note": "0.7 per nm²; no bond to the surface; its class is unchecked against measurements", "r²SCAN+rVV10": -0.51, "rev-vdW-DF2": -0.42, "RPBE-D3": -0.44, "HSE06-D3": -0.57, "ωB97M-V": -0.55}, {"member": "phenol", "note": "0.7 per nm²; no bond to the surface; its class is unchecked against measurements", "r²SCAN+rVV10": -0.47, "rev-vdW-DF2": -0.38, "RPBE-D3": -0.41, "HSE06-D3": -0.52, "ωB97M-V": -0.5}], "agreement": {"margin": 0.05, "all methods": {"on_each_member's_sign": {"agree": 3, "disagree": 0}, "on_each_pair's_order": {"agree": 2, "disagree": 0, "too_close_to_tell": 1}}, "rev-vdW-DF2 against r²SCAN+rVV10": {"on_each_member's_sign": {"agree": 3, "disagree": 0}, "on_each_pair's_order": {"agree": 2, "disagree": 0, "too_close_to_tell": 1}, "mean_difference": 0.0833, "mean_absolute_difference_as_percent_of_the_mean_size": 18.4, "mean_absolute_difference_in_changes_between_members_as_percent_of_their_mean_size": 15.4}, "RPBE-D3 against r²SCAN+rVV10": {"on_each_member's_sign": {"agree": 3, "disagree": 0}, "on_each_pair's_order": {"agree": 2, "disagree": 0, "too_close_to_tell": 1}, "mean_difference": 0.0533, "mean_absolute_difference_as_percent_of_the_mean_size": 11.8, "mean_absolute_difference_in_changes_between_members_as_percent_of_their_mean_size": 30.8}, "HSE06-D3 against r²SCAN+rVV10": {"on_each_member's_sign": {"agree": 3, "disagree": 0}, "on_each_pair's_order": {"agree": 2, "disagree": 0, "too_close_to_tell": 1}, "mean_difference": -0.06, "mean_absolute_difference_as_percent_of_the_mean_size": 13.2, "mean_absolute_difference_in_changes_between_members_as_percent_of_their_mean_size": 15.4}, "ωB97M-V against r²SCAN+rVV10": {"on_each_member's_sign": {"agree": 3, "disagree": 0}, "on_each_pair's_order": {"agree": 2, "disagree": 0, "too_close_to_tell": 1}, "mean_difference": -0.0333, "mean_absolute_difference_as_percent_of_the_mean_size": 7.4, "mean_absolute_difference_in_changes_between_members_as_percent_of_their_mean_size": 7.7}}}]}